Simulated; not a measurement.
{"series": "Selective deposition: Ru(EtCp)₂ [bis(ethylcyclopentadienyl)ruthenium] on a layer of benzaldehyde on each surface", "what_changes": "the surface", "about": "These values are gathered from the members' own records, and the series may have further members that aren't given here. A pair of members is compared in the methods that have both. The methods disagree on it if two put it in opposite orders, each by more than any stated margin, and it's otherwise too close to tell if one is within that margin. Signs are counted likewise. A percentage is null where the mean size is within the margin. Agreement between methods doesn't show that they're right.", "quantities": [{"quantity": "the whole precursor's adsorption energy on the full layer, in eV", "methods_and_checks": ["Plane-wave PAW DFT on slabs in the DFT code. Learned potentials proposed the structures, r²SCAN+rVV10 converged them, and any other method is a single point on those. Energies have no zero-point terms. Each member has the fastest of its searched reactions, by transition-state theory at 250 °C and 10 Pa, so the sort can change along the series. A product can fall back until its by-product leaves, or until a further step uses it up, which is assumed to take a second. An H atom that splits off an arriving molecule on a metal is assumed not to return. The layer is one packing in a small periodic cell, on an ideal slab, and a missing molecule repeats in every cell. A real layer has a range of gaps, and boundaries and dirt, and can spread aside to make room. A co-reactant can also change it, as by hydrolysing a silane's remaining ligands. So these numbers don't say whether a real film grows. No barrier in a layer has been checked against a measurement. Forty cases on layers were searched again, from another seed and with twice the effort. In r²SCAN+rVV10, 76 bound states moved by 0.06 eV on average (5% of the binding), and three were lower by 0.2 to 0.9 eV. 126 reactions' tops moved by 0.15 eV (13% of their mean distance from the gas's level): 12 were lower by 0.2 to 1.3 eV, and 14 higher by 0.2 to 1.0. So the fastest rate at 250 °C moved over a hundredfold on 17 of 75 faces. Both searches share their potentials and their rules for sites, and can miss the same path. These are calculated steps on ideal slabs, and no forecast of whether or where a film grows, even where the methods agree. A rule that we built on such steps called 22 of 50 published cases of selective deposition rightly (44%), where always saying “no selectivity” gets 25."], "members": [{"member": "bare Ru(0001)", "r²SCAN+rVV10": -1.03, "rev-vdW-DF2": -0.89, "optB88-vdW": -1.2}, {"member": "bare TiN(100)", "r²SCAN+rVV10": -0.88, "rev-vdW-DF2": -0.77, "optB88-vdW": -1.06}], "agreement": {"margin": 0.1, "all methods": {"on_each_member's_sign": {"agree": 2, "disagree": 0}, "on_each_pair's_order": {"agree": 1, "disagree": 0}}, "rev-vdW-DF2 against r²SCAN+rVV10": {"on_each_member's_sign": {"agree": 2, "disagree": 0}, "on_each_pair's_order": {"agree": 1, "disagree": 0}, "mean_difference": 0.125, "mean_absolute_difference_as_percent_of_the_mean_size": 13.1, "mean_absolute_difference_in_changes_between_members_as_percent_of_their_mean_size": 20.0}, "optB88-vdW against r²SCAN+rVV10": {"on_each_member's_sign": {"agree": 2, "disagree": 0}, "on_each_pair's_order": {"agree": 1, "disagree": 0}, "mean_difference": -0.175, "mean_absolute_difference_as_percent_of_the_mean_size": 18.3, "mean_absolute_difference_in_changes_between_members_as_percent_of_their_mean_size": 6.7}}}, {"quantity": "the energy of the fastest reaction's top on the full layer, from the reactants, in eV", "methods_and_checks": ["Plane-wave PAW DFT on slabs in the DFT code. Learned potentials proposed the structures, r²SCAN+rVV10 converged them, and any other method is a single point on those. Energies have no zero-point terms. Each member has the fastest of its searched reactions, by transition-state theory at 250 °C and 10 Pa, so the sort can change along the series. A product can fall back until its by-product leaves, or until a further step uses it up, which is assumed to take a second. An H atom that splits off an arriving molecule on a metal is assumed not to return. The layer is one packing in a small periodic cell, on an ideal slab, and a missing molecule repeats in every cell. A real layer has a range of gaps, and boundaries and dirt, and can spread aside to make room. A co-reactant can also change it, as by hydrolysing a silane's remaining ligands. So these numbers don't say whether a real film grows. No barrier in a layer has been checked against a measurement. Forty cases on layers were searched again, from another seed and with twice the effort. In r²SCAN+rVV10, 76 bound states moved by 0.06 eV on average (5% of the binding), and three were lower by 0.2 to 0.9 eV. 126 reactions' tops moved by 0.15 eV (13% of their mean distance from the gas's level): 12 were lower by 0.2 to 1.3 eV, and 14 higher by 0.2 to 1.0. So the fastest rate at 250 °C moved over a hundredfold on 17 of 75 faces. Both searches share their potentials and their rules for sites, and can miss the same path. These are calculated steps on ideal slabs, and no forecast of whether or where a film grows, even where the methods agree. A rule that we built on such steps called 22 of 50 published cases of selective deposition rightly (44%), where always saying “no selectivity” gets 25."], "members": [{"member": "bare Ru(0001)", "note": "Ru(EtCp)₂ → C₁₄H₁₇Ru* + H*, by C–H scission. Somewhere on its path inhibitors have moved across the face, with no barrier calculated for that.", "r²SCAN+rVV10": 1.2, "rev-vdW-DF2": 1.3, "optB88-vdW": 1.07}, {"member": "bare TiN(100)", "note": "Ru(EtCp)₂ → C₁₄H₁₇Ru* + H*, by C–H scission, with the H going to the face's N. Its top is a constrained structure, and no saddle. ", "r²SCAN+rVV10": 1.07, "rev-vdW-DF2": 1.01, "optB88-vdW": 0.79}], "agreement": {"margin": 0.1, "all methods": {"on_each_member's_sign": {"agree": 2, "disagree": 0}, "on_each_pair's_order": {"agree": 1, "disagree": 0}}, "rev-vdW-DF2 against r²SCAN+rVV10": {"on_each_member's_sign": {"agree": 2, "disagree": 0}, "on_each_pair's_order": {"agree": 1, "disagree": 0}, "mean_difference": 0.02, "mean_absolute_difference_as_percent_of_the_mean_size": 7.0, "mean_absolute_difference_in_changes_between_members_as_percent_of_their_mean_size": 123.1}, "optB88-vdW against r²SCAN+rVV10": {"on_each_member's_sign": {"agree": 2, "disagree": 0}, "on_each_pair's_order": {"agree": 1, "disagree": 0}, "mean_difference": -0.205, "mean_absolute_difference_as_percent_of_the_mean_size": 18.1, "mean_absolute_difference_in_changes_between_members_as_percent_of_their_mean_size": 115.4}}}, {"quantity": "the whole precursor's adsorption energy on the layer with one molecule missing, in eV", "methods_and_checks": ["Plane-wave PAW DFT on slabs in the DFT code. Learned potentials proposed the structures, r²SCAN+rVV10 converged them, and any other method is a single point on those. Energies have no zero-point terms. Each member has the fastest of its searched reactions, by transition-state theory at 250 °C and 10 Pa, so the sort can change along the series. A product can fall back until its by-product leaves, or until a further step uses it up, which is assumed to take a second. An H atom that splits off an arriving molecule on a metal is assumed not to return. The layer is one packing in a small periodic cell, on an ideal slab, and a missing molecule repeats in every cell. A real layer has a range of gaps, and boundaries and dirt, and can spread aside to make room. A co-reactant can also change it, as by hydrolysing a silane's remaining ligands. So these numbers don't say whether a real film grows. No barrier in a layer has been checked against a measurement. Forty cases on layers were searched again, from another seed and with twice the effort. In r²SCAN+rVV10, 76 bound states moved by 0.06 eV on average (5% of the binding), and three were lower by 0.2 to 0.9 eV. 126 reactions' tops moved by 0.15 eV (13% of their mean distance from the gas's level): 12 were lower by 0.2 to 1.3 eV, and 14 higher by 0.2 to 1.0. So the fastest rate at 250 °C moved over a hundredfold on 17 of 75 faces. Both searches share their potentials and their rules for sites, and can miss the same path. These are calculated steps on ideal slabs, and no forecast of whether or where a film grows, even where the methods agree. A rule that we built on such steps called 22 of 50 published cases of selective deposition rightly (44%), where always saying “no selectivity” gets 25."], "members": [{"member": "bare Ru(0001)", "r²SCAN+rVV10": -1.23, "rev-vdW-DF2": -1.04, "optB88-vdW": -1.34}, {"member": "bare TiN(100)", "r²SCAN+rVV10": -1.56, "rev-vdW-DF2": -1.36, "optB88-vdW": -1.71}], "agreement": {"margin": 0.1, "all methods": {"on_each_member's_sign": {"agree": 2, "disagree": 0}, "on_each_pair's_order": {"agree": 1, "disagree": 0}}, "rev-vdW-DF2 against r²SCAN+rVV10": {"on_each_member's_sign": {"agree": 2, "disagree": 0}, "on_each_pair's_order": {"agree": 1, "disagree": 0}, "mean_difference": 0.195, "mean_absolute_difference_as_percent_of_the_mean_size": 14.0, "mean_absolute_difference_in_changes_between_members_as_percent_of_their_mean_size": 3.0}, "optB88-vdW against r²SCAN+rVV10": {"on_each_member's_sign": {"agree": 2, "disagree": 0}, "on_each_pair's_order": {"agree": 1, "disagree": 0}, "mean_difference": -0.13, "mean_absolute_difference_as_percent_of_the_mean_size": 9.3, "mean_absolute_difference_in_changes_between_members_as_percent_of_their_mean_size": 12.1}}}]}